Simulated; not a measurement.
{"material": "P-3m1 BaMg₂P₂(0001) on I-42d CuPN₂(100)", "family": "junctions of semiconductors and insulators", "design": {"substrate": "CuPN2", "film": "BaMg2P2", "fit": 1}, "method": "One abrupt interface between two stoichiometric slabs in vacuum, at 0 K, with the film strained to the substrate. Indices are on the axes of each space group's standard setting. Each crystal was relaxed beforehand in r²SCAN+rVV10 in VASP. The learned potential PET-MAD ranked its faces and endings, and with D3 chose the arrangement, and but for magnetic metals and some other magnets set the film's thinning and inner displacements and each slab's far face, which DFT holds as they are. r²SCAN+rVV10 in our DFT code (PAW, 480 eV, dipole correction) relaxed up to 6 Å on each side of the interface, and the same atoms of each slab alone, for up to three pairs of endings. The values are those of the pair with the highest work of separation less the cost of its two cuts, which is the potential's less what the bare slabs gain in DFT. Band edges are those of the unstrained bulk crystals in HSE06, plus any spin–orbit shift from r²SCAN in VASP, lined up by the atoms' potentials in each slab's middle, and followed to the interface along any field there.", "check_against_measurements": {"summary": "The valence offsets were compared with published measurements on 103 pairs, whatever face was measured, and the conduction offsets on 40, many of them derived from measured gaps. They were 0.91 and 0.93 eV off (root mean square). Half of the valence offsets were within 0.38 eV, but 19 missed by over 1 eV, and the worst by 3.9 eV. Sorted afterwards, those with a face that is said to be made neutral by a partly filled plane, or with a warning of a field, did no better than predicting no change, and those with a gap of over 6 eV were about 1.2 eV off. The work and the dipole are unchecked. About a fifth of the library was added after this comparison: most of its magnets, ordered alloys and semimetals, every crystal of over 24 atoms, and those with Pr, Nd or a noble gas.", "properties": {"valence offset": {"bar": "missed, with a mean error in a change of 0.92 eV, against a bar of 0.35 and 1.76 for predicting no change", "least_change_taken_as_resolved": "0.95 eV"}, "conduction offset": {"bar": "missed, with a mean error in a change of 0.70 eV, against a bar of 0.35 and 1.42 for predicting no change", "least_change_taken_as_resolved": "0.95 eV"}}}, "warnings": ["Nothing tests how far the two crystals would react in time, or whether this interface could be grown. Other faces, endings or oxygen contents can give very different values."], "caution": "Some of these results are doubtful; see the notes after them.", "substrate": {"formula": "CuPN2", "space_group": "I-42d", "lattice_lengths_A": [4.45, 4.45, 7.667], "face": "(100)", "cells_in_the_ending": 1, "outer_planes_before_relaxing": "CuP, N at 0.7 Å, N₂ at 1.1 Å, N at 1.5 Å (the cut goes through a plane of Cu₂P₂, and leaves it partly filled, with CuP)", "on_the_relaxed_bare_face": "each element's outermost atom lies at a depth of 0.0 Å for P, 0.6 Å for N and 0.8 Å for Cu", "hse06_gap_eV": 3.29, "r2scan_rvv10_gap_without_spin_orbit_coupling_eV": 2.12, "spin_orbit_coupling_included": true, "bare_ionisation_energy_eV": 6.37, "bare_electron_affinity_eV": 3.08}, "film": {"formula": "BaMg2P2", "space_group": "P-3m1", "lattice_lengths_A": [4.35, 4.35, 7.578], "face": "(0001)", "cells_in_the_ending": 1, "outer_planes_before_relaxing": "Mg, P at 0.8 Å, Ba at 2.9 Å", "on_the_relaxed_bare_face": "each element's outermost atom lies at a depth of 0.0 Å for Mg, 0.5 Å for P and 2.7 Å for Ba", "note": "The lattice lengths are the unstrained crystal's, and the bare levels the strained film's.", "hse06_gap_eV": 1.76, "r2scan_rvv10_gap_without_spin_orbit_coupling_eV": 1.44, "spin_orbit_coupling_included": true, "bare_ionisation_energy_eV": 4.66, "bare_electron_affinity_eV": 2.9}, "fit": "2 cells of BaMg₂P₂(0001) on 1 of CuPN₂(100), with [11-20] along [010], in 34.1 Å² and 94 atoms; the film is strained by +2.3% and +1.8% in the plane and −1.0% along its normal", "values": {"valence_offset_eV": -0.06, "conduction_offset_eV": -1.59, "work_of_separation_J_per_m2": 2.71, "shortest_distance_across_A": 2.04, "interface_dipole_eV": -1.77, "alignment": "between types I and II, as the two valence edges are nearly level"}, "standard_errors": {}, "definitions": {"valence_offset_eV": "The film's valence edge less the substrate's.", "conduction_offset_eV": "The film's conduction edge less the substrate's.", "work_of_separation_J_per_m2": "The energy to part the interface into two relaxed slabs, with the film still strained.", "shortest_distance_across_A": "The shortest distance between an atom of the substrate and one of the film.", "interface_dipole_eV": "How far joining raises the film's levels against the substrate's, from where a common vacuum level puts them."}, "search": ["the learned potential PET-MAD, with D3's dispersion, relaxed 32 placings, and has a work of separation of 2.86 J/m² for this one", "CuPN₂ ends, before relaxing and in one cell of its face, in CuP, N at 0.7 Å, N₂ at 1.1 Å, N at 1.5 Å (the cut goes through a plane of Cu₂P₂, and leaves it partly filled, with CuP)", "BaMg₂P₂ ends, before relaxing and in one cell of its face, in Mg, P at 0.8 Å, Ba at 2.9 Å"], "other_endings": [], "bonding": "shortest distance across 2.04 Å (Mg–N, the film's atom first); contacts within 1.17 times their covalent radii and 0.7 Å of both atoms' shortest: Mg–N 11.7 per nm² at 2.04–2.15 Å, P–P 2.9 per nm² at 2.08 Å, P–Cu 2.9 per nm² at 2.17 Å, Mg–Cu 5.9 per nm² at 2.71–2.74 Å", "structure": {"cell_A": [[4.45, 0.0, 0.0], [0.0, 7.667, 0.0], [0.0, 0.0, 53.76]], "symbols": "Cu P N N N N Cu Cu P P N N N N Cu Cu P P N N N N Cu Cu P P N N N N Cu Cu P P N N N N Cu Cu P P N N N N Cu Cu P P N N N N Cu Cu P P N N N N Cu P Mg P Ba P Mg Mg P Ba P Mg Mg P Ba P Mg Mg P Ba P Mg Mg P Ba P Mg Mg P Ba P Mg", "substrate_atoms": 64, "positions_from_the_learned_potential_A": [[3.82, 0.85, 7.99], [0.56, 3.77, 7.36], [3.85, 2.81, 7.98], [0.88, 5.03, 8.4], [1.56, 0.78, 8.38], [3.41, 6.77, 8.89], [2.5, 3.93, 8.72], [0.78, 2.26, 9.35], [2.21, 7.64, 9.61], [0.06, 5.79, 9.58], [1.16, 6.66, 10.46], [2.99, 0.95, 10.73], [3.72, 4.75, 10.62], [1.14, 2.89, 11.11], [0.01, 0.05, 11.77], [2.28, 5.67, 11.79], [4.45, 3.83, 11.76], [2.26, 1.92, 11.79], [3.35, 2.89, 12.56], [0.74, 4.79, 12.9], [1.49, 0.96, 12.9], [3.34, 6.71, 13.28], [2.22, 3.83, 14.01], [4.45, 1.92, 14.01], [2.22, 0.0, 14.01], [4.45, 5.75, 14.01], [1.11, 6.71, 14.75], [2.96, 0.96, 15.13], [3.71, 4.79, 15.13], [1.11, 2.88, 15.5], [4.45, 0.0, 16.24], [2.22, 5.75, 16.24], [4.45, 3.83, 16.24], [2.22, 1.92, 16.24], [3.34, 2.88, 16.97], [0.74, 4.79, 17.35], [1.49, 0.96, 17.35], [3.34, 6.71, 17.73], [2.22, 3.83, 18.46], [4.45, 1.92, 18.46], [2.22, 0.0, 18.46], [4.45, 5.75, 18.46], [1.11, 6.71, 19.2], [2.96, 0.96, 19.58], [3.71, 4.79, 19.58], [1.12, 2.89, 19.92], [0.02, 0.04, 20.65], [2.15, 5.68, 20.65], [0.01, 3.83, 20.7], [2.22, 1.94, 20.67], [3.34, 2.87, 21.43], [0.75, 4.74, 21.84], [1.46, 1.01, 21.78], [3.31, 6.69, 21.95], [2.35, 3.79, 23.23], [4.33, 2.02, 23.04], [2.2, 7.58, 22.76], [4.38, 5.76, 22.86], [1.05, 6.76, 23.51], [3.03, 0.63, 24.0], [3.63, 5.04, 24.05], [1.15, 2.61, 24.37], [2.45, 5.69, 25.4], [2.56, 2.03, 24.73], [3.26, 2.18, 46.4], [1.03, 3.46, 45.88], [1.04, 0.9, 43.73], [3.26, 2.18, 41.68], [1.04, 3.46, 40.93], [3.26, 2.18, 39.08], [1.04, 3.46, 38.33], [1.04, 0.9, 36.25], [3.26, 2.18, 34.18], [1.04, 3.46, 33.43], [3.26, 2.18, 31.58], [1.04, 3.46, 30.83], [1.07, 0.9, 28.77], [3.38, 2.1, 26.65], [0.26, 4.05, 25.5], [1.03, 6.02, 46.4], [3.26, 7.29, 45.88], [3.26, 4.74, 43.73], [1.04, 6.01, 41.68], [3.26, 7.29, 40.93], [1.04, 6.01, 39.08], [3.26, 7.29, 38.33], [3.26, 4.74, 36.25], [1.04, 6.01, 34.18], [3.26, 7.29, 33.43], [1.04, 6.01, 31.58], [3.26, 7.29, 30.83], [3.23, 4.74, 28.77], [1.02, 5.99, 26.98], [0.09, 7.54, 25.25]], "relaxed_positions_A": [[3.82, 0.85, 7.99], [0.56, 3.77, 7.36], [3.85, 2.81, 7.98], [0.88, 5.03, 8.4], [1.56, 0.78, 8.38], [3.41, 6.77, 8.89], [2.5, 3.93, 8.72], [0.78, 2.26, 9.35], [2.21, 7.64, 9.61], [0.06, 5.79, 9.58], [1.16, 6.66, 10.46], [2.99, 0.95, 10.73], [3.72, 4.75, 10.62], [1.14, 2.89, 11.11], [0.01, 0.05, 11.77], [2.28, 5.67, 11.79], [4.45, 3.83, 11.76], [2.26, 1.92, 11.79], [3.35, 2.89, 12.56], [0.74, 4.79, 12.9], [1.49, 0.96, 12.9], [3.34, 6.71, 13.28], [2.22, 3.83, 14.01], [4.45, 1.92, 14.01], [2.22, 0.0, 14.01], [4.45, 5.75, 14.01], [1.11, 6.71, 14.75], [2.96, 0.96, 15.13], [3.71, 4.79, 15.13], [1.11, 2.88, 15.5], [4.45, 0.0, 16.24], [2.22, 5.75, 16.24], [4.45, 3.83, 16.24], [2.22, 1.92, 16.24], [3.34, 2.88, 16.97], [0.74, 4.79, 17.35], [1.49, 0.96, 17.35], [3.34, 6.71, 17.73], [2.22, 3.83, 18.46], [4.45, 1.92, 18.46], [2.22, 0.0, 18.46], [4.45, 5.75, 18.46], [1.11, 6.71, 19.2], [2.96, 0.96, 19.58], [3.71, 4.79, 19.58], [1.11, 2.89, 19.94], [0.03, 0.04, 20.66], [2.15, 5.7, 20.65], [0.01, 3.84, 20.7], [2.23, 1.93, 20.68], [3.34, 2.88, 21.44], [0.75, 4.74, 21.85], [1.47, 1.01, 21.8], [3.31, 6.69, 22.0], [2.3, 3.79, 23.28], [4.35, 2.03, 23.01], [2.2, 7.59, 22.79], [4.38, 5.76, 22.88], [1.05, 6.76, 23.56], [3.03, 0.66, 24.02], [3.65, 5.02, 24.08], [1.12, 2.6, 24.41], [2.38, 5.67, 25.34], [2.52, 2.01, 24.8], [3.26, 2.16, 46.48], [1.04, 3.44, 45.96], [1.04, 0.88, 43.81], [3.27, 2.16, 41.76], [1.04, 3.44, 41.01], [3.27, 2.16, 39.16], [1.04, 3.43, 38.41], [1.04, 0.88, 36.34], [3.27, 2.16, 34.26], [1.04, 3.44, 33.51], [3.27, 2.16, 31.66], [1.04, 3.43, 30.91], [1.07, 0.86, 28.84], [3.35, 2.09, 26.71], [0.22, 4.04, 25.54], [1.04, 6.0, 46.48], [3.26, 7.27, 45.96], [3.27, 4.72, 43.81], [1.04, 5.99, 41.76], [3.27, 7.27, 41.01], [1.04, 5.99, 39.16], [3.27, 7.27, 38.41], [3.27, 4.71, 36.34], [1.04, 5.99, 34.26], [3.27, 7.27, 33.51], [1.04, 5.99, 31.66], [3.27, 7.27, 30.91], [3.24, 4.73, 28.84], [1.05, 5.98, 27.03], [0.01, 7.45, 25.3]], "largest_force_eV_per_A": 0.05}, "notes_on_the_results": {"known_limit": "Our DFT code often warns that a k-mesh, which is shifted off Γ, lacks the crystal's symmetry. For 107 bulk crystals with that warning, the HSE06 gaps were within 0.1 eV of VASP's. Its effect on the slabs is untested. ", "warnings": ["In the slab of CuPN₂, the elements' potentials have shifted from the bulk's by amounts that differ by 0.26 eV, and their mean places its edges.", "Alone, the slab of CuPN₂ has states deep in its gap, as a face that isn't fully reconstructed does. Its bare levels, the dipole and the work may therefore be far from a real surface's, and so may the line-up where the crystals hardly bond.", "The joined cell has next to no gap in r²SCAN, so the offsets depend on how the states there are filled.", "The joined cell has rearranged, moving an atom of Mg in BaMg₂P₂ by 1.4 Å, and another search could end elsewhere.", "Alone, the slab of CuPN₂ has rearranged, moving an atom of Cu by 1.3 Å. Its bare levels are that slab's, and the work is measured against it."]}, "run_times": ["structure search with the learned potential PET-MAD and D3 (94 atoms): 366 s on 16 vCPUs (AMD EPYC).", "r²SCAN+rVV10 potentials and edges of a bulk crystal in our DFT code, 2 runs (5 to 8 atoms): 4 to 6 s each on 16 vCPUs (AMD EPYC).", "HSE06 band edges of a bulk crystal in our DFT code, 2 runs (5 to 8 atoms): 8 s each on 16 vCPUs (AMD EPYC).", "r²SCAN+rVV10 relaxation of a slab in our DFT code, 3 runs (30 to 94 atoms): 23 to 212 s each on 16 vCPUs (AMD EPYC, Intel Xeon).", "r²SCAN+rVV10 single point of a slab in our DFT code, 3 runs (30 to 94 atoms): 26 to 139 s each on 16 vCPUs (AMD EPYC)."]}